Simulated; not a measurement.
{"series": "Reactions of WH3F3 in the gas: exchange at W–F", "what_changes": "the other molecule", "about": "These values are gathered from the members' own records, and the series may have further members that aren't given here. A pair of members is compared in the methods that have both. The methods disagree on it if two put it in opposite orders, each by more than any stated margin, and it's otherwise too close to tell if one is within that margin. Signs are counted likewise. A percentage is null where the mean size is within the margin. Agreement between methods doesn't show that they're right.", "quantities": [{"quantity": "the reaction's enthalpy at 298 K, in kJ/mol", "methods_and_checks": ["Single points in def2-TZVPD in PySCF, on ωB97X-D3(BJ) structures (or in a few cases ωB97X-V's) that the learned potential OrbMol-v2 proposed, with harmonic thermal terms. Each is one reaction of free molecules in the gas, which was listed by rule, and the pair may react faster in another way. Against measurements on small molecules, ωB97M-V missed three of our five marks. Its reaction enthalpies are off by 7 kJ/mol on average (8%) in 27 cases with no transition metal, which passed, and by 20 (24%) in 14 with one, which missed. Its 16 rates of abstraction are off threefold on average, which passed. Its 12 other rates are off twentyfold, and their changes between like cases by 106%, which missed. The worst are its only two of transition metals: Ti(NMe2)4 with NH3 is ten million times too slow, for no known reason, and Fe(CO)4 with H2, which changes spin, 20,000 times too fast. Its 20 activation energies are off by 7 kJ/mol (42%), which missed. In that order CCSD(T), which lacks that Ti case, is off by 6%, 16%, elevenfold, eightfold and 21%. Four more cases have no calculated rate. Nearly all the rates are of silanes and germanes, and none is of Mo, W, Ru, Rh or Ir, nor of an exchange between centres, a silylation, an addition to an oxo or a transfer of O."], "members": [{"member": "WH3F3 + AlH3 → WH4F2 + AlH2F", "note": "Its own record has doubts.", "ωB97M-V": -64.5, "PW6B95-D3(BJ)": -67.9, "PBE0-D3(BJ)": -68.4, "r²SCAN-D4": -59.9}, {"member": "WH3F3 + BH3 → WH4F2 + BH2F", "ωB97M-V": -26.3, "PW6B95-D3(BJ)": -33.3, "PBE0-D3(BJ)": -34.7, "r²SCAN-D4": -21.0}, {"member": "WH3F3 + H2 → WH4F2 + HF", "ωB97M-V": 112.2, "PW6B95-D3(BJ)": 110.1, "PBE0-D3(BJ)": 100.6, "r²SCAN-D4": 125.0}, {"member": "WH3F3 + SiH4 → WH4F2 + SiH3F", "ωB97M-V": -0.5, "PW6B95-D3(BJ)": -2.9, "PBE0-D3(BJ)": -3.1, "r²SCAN-D4": 7.3}], "agreement": {"margin": 4.0, "all methods": {"on_each_member's_sign": {"agree": 3, "disagree": 0, "too_close_to_tell": 1}, "on_each_pair's_order": {"agree": 6, "disagree": 0}}, "PW6B95-D3(BJ) against ωB97M-V": {"on_each_member's_sign": {"agree": 3, "disagree": 0, "too_close_to_tell": 1}, "on_each_pair's_order": {"agree": 6, "disagree": 0}, "mean_difference": -3.73, "mean_absolute_difference_as_percent_of_the_mean_size": 7.3, "mean_absolute_difference_in_changes_between_members_as_percent_of_their_mean_size": 2.8}, "PBE0-D3(BJ) against ωB97M-V": {"on_each_member's_sign": {"agree": 3, "disagree": 0, "too_close_to_tell": 1}, "on_each_pair's_order": {"agree": 6, "disagree": 0}, "mean_difference": -6.63, "mean_absolute_difference_as_percent_of_the_mean_size": 13.0, "mean_absolute_difference_in_changes_between_members_as_percent_of_their_mean_size": 5.7}, "r²SCAN-D4 against ωB97M-V": {"on_each_member's_sign": {"agree": 3, "disagree": 0, "too_close_to_tell": 1}, "on_each_pair's_order": {"agree": 6, "disagree": 0}, "mean_difference": 7.62, "mean_absolute_difference_as_percent_of_the_mean_size": 15.0, "mean_absolute_difference_in_changes_between_members_as_percent_of_their_mean_size": 4.9}}}, {"quantity": "the enthalpy of the fastest path's highest saddle over the free reactants at 298 K, in kJ/mol", "methods_and_checks": ["Single points in def2-TZVPD in PySCF, on ωB97X-D3(BJ) structures (or in a few cases ωB97X-V's) that the learned potential OrbMol-v2 proposed, with harmonic thermal terms. Each is one reaction of free molecules in the gas, which was listed by rule, and the pair may react faster in another way. Against measurements on small molecules, ωB97M-V missed three of our five marks. Its reaction enthalpies are off by 7 kJ/mol on average (8%) in 27 cases with no transition metal, which passed, and by 20 (24%) in 14 with one, which missed. Its 16 rates of abstraction are off threefold on average, which passed. Its 12 other rates are off twentyfold, and their changes between like cases by 106%, which missed. The worst are its only two of transition metals: Ti(NMe2)4 with NH3 is ten million times too slow, for no known reason, and Fe(CO)4 with H2, which changes spin, 20,000 times too fast. Its 20 activation energies are off by 7 kJ/mol (42%), which missed. In that order CCSD(T), which lacks that Ti case, is off by 6%, 16%, elevenfold, eightfold and 21%. Four more cases have no calculated rate. Nearly all the rates are of silanes and germanes, and none is of Mo, W, Ru, Rh or Ir, nor of an exchange between centres, a silylation, an addition to an oxo or a transfer of O."], "members": [{"member": "WH3F3 + H2 → WH4F2 + HF", "ωB97M-V": 109.8, "PW6B95-D3(BJ)": 117.6, "PBE0-D3(BJ)": 105.7, "r²SCAN-D4": 109.6}, {"member": "WH3F3 + SiH4 → WH4F2 + SiH3F", "ωB97M-V": 32.1, "PW6B95-D3(BJ)": 34.3, "PBE0-D3(BJ)": 35.6, "r²SCAN-D4": 35.1}], "agreement": {"margin": 4.0, "all methods": {"on_each_member's_sign": {"agree": 2, "disagree": 0}, "on_each_pair's_order": {"agree": 1, "disagree": 0}}, "PW6B95-D3(BJ) against ωB97M-V": {"on_each_member's_sign": {"agree": 2, "disagree": 0}, "on_each_pair's_order": {"agree": 1, "disagree": 0}, "mean_difference": 5.0, "mean_absolute_difference_as_percent_of_the_mean_size": 7.0, "mean_absolute_difference_in_changes_between_members_as_percent_of_their_mean_size": 7.2}, "PBE0-D3(BJ) against ωB97M-V": {"on_each_member's_sign": {"agree": 2, "disagree": 0}, "on_each_pair's_order": {"agree": 1, "disagree": 0}, "mean_difference": -0.3, "mean_absolute_difference_as_percent_of_the_mean_size": 5.4, "mean_absolute_difference_in_changes_between_members_as_percent_of_their_mean_size": 9.8}, "r²SCAN-D4 against ωB97M-V": {"on_each_member's_sign": {"agree": 2, "disagree": 0}, "on_each_pair's_order": {"agree": 1, "disagree": 0}, "mean_difference": 1.4, "mean_absolute_difference_as_percent_of_the_mean_size": 2.3, "mean_absolute_difference_in_changes_between_members_as_percent_of_their_mean_size": 4.1}}}]}